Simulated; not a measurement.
{"property": "energy of slip along a plane", "host": "ZnS", "host_structure": "zinc-blende", "slip": "slip by 1/6[1 1 -2] on (1 1 1), in the glide set", "series": ["The slip by 1/6[1 1 -2] on (1 1 1), in the glide set in zinc-blende crystals", "Slip in zinc-blende ZnS"], "definition": "It's the generalised stacking-fault energy: the excess over the perfect crystal, for each unit of area, as the crystal above a plane slips on that below. Its highest value is the unstable fault energy, and isn't a dislocation's Peierls barrier. On the straight path the atoms and the cell relax only along the normal. No atom relaxes along the vector, and the plane keeps its smallest cell, so a lower route may exist.", "method": "r²SCAN, with plane waves and PAW, in a leaning periodic cell of 14 atoms with no vacuum, and one slip plane in its 22 Å. The learned potential PET-MAD mapped 99 shifts, up to 0.8 Å to either side of the straight path. It found no route over 4% lower, and r²SCAN's top fell by under 2% when it was shaken and freed sideways. The plane waves faded out smoothly about a cutoff of 360 eV, with Gaussian smearing of 0.05 eV, and energies are taken to zero width. It was relaxed on 7×7×1 (generalised) k-points, and its energy is on 12×12×1 (generalised). The DFT code's search for lower electronic states ran on each final structure, and included magnetic ones. HSE06, PBEsol and LDA repeated the highest points and the end as single points on r²SCAN's structures, at 300, 300 and 300 eV. The structures were scaled by 0.994 for PBEsol and 0.983 for LDA, which brings the pure host to that functional's own volume. HSE06 took the coarser mesh, and its energies add r²SCAN's change from that to the finer one. There is no spin–orbit coupling, and no vibration or temperature. Neighbours are listed out to 2.85 Å, or to 1.22 times the nearest one's distance if that is more.", "known_errors": "The energy of slip hasn't been checked against measurements. Cells half as long again moved six curves' tops by 0.3% on average. A search on a wider grid, with about four times the points, found no lower unbroken path for any of 20 curves drawn at random.", "geometry_r2SCAN": {"vector_in_the_printed_cells_ang": [1.906, 1.1, 0.0], "its_length_ang": 2.201, "gap_between_the_atomic_planes_ang": 0.778}, "straight_path": {"highest_energy_mJ_per_m2": {"r2SCAN": 775, "HSE06": 769, "PBEsol": 805, "LDA": 885}, "agreement": "The methods agree on the sign. They span 116, or 14% of their mean size.", "its_share_of_the_vector": 0.5, "steepest_slope_r2SCAN_GPa": 11.75, "curve_r2SCAN": {"share_of_the_vector": [0.1, 0.2, 0.3, 0.4, 0.5, 0.6, 0.7, 0.8, 0.9, 1.0], "energy_mJ_per_m2": [139, 391, 604, 733, 775, 733, 606, 396, 149, 12.3], "restoring_stress_GPa": [10.54, 11.23, 7.85, 3.82, 0.01, -3.78, -7.74, -11.06, -10.36, 0.0], "expansion_along_the_normal_ang": [0.04, 0.12, 0.19, 0.24, 0.25, 0.24, 0.2, 0.13, 0.06, 0.02], "gap_on_the_mesh_eV": [2.97, 2.73, 2.54, 2.42, 2.38, 2.43, 2.55, 2.75, 2.98, 3.09], "shortest_distance_across_the_plane_ang": ["S–Zn 2.26", "S–Zn 2.22", "S–Zn 2.20", "S–Zn 2.19", "S–Zn 2.19", "S–Zn 2.19", "S–Zn 2.20", "S–Zn 2.22", "S–Zn 2.26", "S–Zn 2.34"]}, "at_the_highest_point_r2SCAN": {"on_the_coarser_mesh_mJ_per_m2": 777, "nearest_inequivalent_atoms": [{"element": "S", "height_ang": -3.64, "neighbours_ang": "1 Zn at 2.322, 3 Zn at 2.337", "bader_charge_e": -0.96}, {"element": "Zn", "height_ang": -2.85, "neighbours_ang": "1 S at 2.312, 3 S at 2.337", "bader_charge_e": 0.98}, {"element": "S", "height_ang": -0.54, "neighbours_ang": "2 Zn at 2.190, 1 Zn at 2.312", "bader_charge_e": -0.97}, {"element": "Zn", "height_ang": 0.54, "neighbours_ang": "2 S at 2.190, 1 S at 2.297", "bader_charge_e": 0.95}, {"element": "S", "height_ang": 2.84, "neighbours_ang": "1 Zn at 2.297, 3 Zn at 2.338", "bader_charge_e": -0.97}, {"element": "Zn", "height_ang": 3.62, "neighbours_ang": "1 S at 2.322, 3 S at 2.338", "bader_charge_e": 0.97}], "cell_ang": [[3.812, 0.0, 0.0], [1.906, 3.301, 0.0], [-0.953, 1.65, 22.037]], "atoms_ang": ["Zn 1.906 1.100 0.295", "S 1.906 1.100 2.617", "Zn 3.812 2.201 3.409", "S 3.812 2.201 5.730", "Zn 1.906 3.301 6.516", "S 1.906 3.301 8.828", "Zn 2.859 1.650 9.906", "S 2.859 1.650 12.203", "Zn 0.953 2.751 12.992", "S 0.953 2.751 15.314", "Zn 2.859 3.851 16.105", "S 2.859 3.851 18.427", "Zn 2.859 1.650 19.219", "S 2.859 1.650 21.540"]}}, "energy_at_the_straight_path's_end_mJ_per_m2": {"r2SCAN": 12.3, "HSE06": 4.8, "PBEsol": 12.7, "LDA": 16.2}, "perfect_crystal_r2SCAN": {"space_group": "F-43m (216)", "unstrained_cell_to_which_the_indices_refer": {"a_ang": 5.39, "b_ang": 5.39, "c_ang": 5.39, "alpha": 90.0, "beta": 90.0, "gamma": 90.0}, "bulk_modulus_at_fixed_shape_and_sites_GPa": 79, "unstrained_gap_eV": 2.71, "atoms": [{"element": "Zn", "neighbours_ang": "4 S at 2.334", "bader_charge_e": 0.97}, {"element": "S", "neighbours_ang": "4 Zn at 2.334", "bader_charge_e": -0.97}]}, "run_times": ["r²SCAN relaxation of the perfect crystal, in the DFT code (2 atoms): 7 s on 8 vCPUs (AMD EPYC).", "a search of paths of slip on the learned potential PET-MAD (8 atoms): 19 s on 16 vCPUs (Intel Xeon).", "r²SCAN single points of the perfect crystal, in the DFT code (14 atoms): 72 s on 8 vCPUs (Intel Xeon).", "r²SCAN relaxations and single points along a slip, in the DFT code, 2 runs (14 atoms): 28 to 257 s each on 16 vCPUs (AMD EPYC, Intel Xeon 6975P-C).", "HSE06 single points on r²SCAN's structures, in the DFT code (14 atoms): 108 s on 16 vCPUs (Intel Xeon 6975P-C).", "PBEsol search for the perfect crystal's volume, in the DFT code (2 atoms): 4 s on 8 vCPUs (AMD EPYC).", "PBEsol single points on r²SCAN's structures, in the DFT code (14 atoms): 49 s on 16 vCPUs (Intel Xeon).", "LDA search for the perfect crystal's volume, in the DFT code (2 atoms): 4 s on 8 vCPUs (AMD EPYC).", "LDA single points on r²SCAN's structures, in the DFT code (14 atoms): 55 s on 16 vCPUs (Intel Xeon)."]}